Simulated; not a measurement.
{"subject": "Diffusion of Cu in place of Al, with one Al vacancy, along the Σ5 (310)[001] symmetric tilt boundary of IrAl (CsCl type)", "series": ["Vacancies, alone or with a guest, diffusing along the Σ5 (310)[001] symmetric tilt boundary of IrAl (CsCl type), in which the moving element changes", "Diffusion of Cu in place of Al, with one Al vacancy, along grain boundaries of IrAl (CsCl type), in which the boundary changes"], "method": "Plane-wave PAW r²SCAN, at a cutoff of 570 eV, with no spin–orbit coupling, zero-point energy, tunnelling or entropy. The periodic cell has 156 sites and one defect, 9.0 Å from its images. Its size is fixed, as are the atoms at its second boundary, 12.8 Å away. The perfect crystal's cell has 128 sites, and meshes that are about as dense. The perfect crystal's lowest form was also relaxed in r²SCAN in a cell of 432 sites. That changes its lowest energy by -0.23 eV in r²SCAN, and the segregation energies count from there. PBEsol and RPBE take r²SCAN's change. The perfect crystal's barriers are still the smaller cell's. A learned potential proposed the defect's forms and the hops between them, some of several atoms at once, within about 4.5 Å of the boundary. An optimiser of ours then relaxed on r²SCAN's forces the forms that might be lowest, and the forms and saddles of the lowest routes, aiming at 0.03 eV/Å, on 4 k-points and with a Gaussian smearing of 0.25 eV. Those runs had no spin. It passed by those of the host's hops that the potential, corrected by the case's DFT results, put about 0.3 eV or more under their route's top. Hops in which atoms pass from site to site in a ring round the cell, or that take an antisite about half its width from the rest of the defect, were left out. Each relaxed hop was traced from end to end, in steps that move no atom by more than about 1 Å, so a short one may have no points but its ends and its top. No frequencies were calculated. Each energy is a single point on 26 k-points, with a search for lower electronic states, extrapolated from a smearing of 0.15 eV. There the program solves a few k-points and interpolates to the rest, and the search's trials take a coarser mesh. The other methods are such single points on r²SCAN's deciding structures, on 26 k-points, scaled to their own volume of IrAl: PBEsol (360 eV, lengths × 0.9984) and RPBE (360 eV, lengths × 1.0128). Lengths, charges and moments are r²SCAN's. A route is a chain of hops that carries Cu on without end, at least partly along the named direction, and its migration barrier is its highest point over that defect's lowest form. A guest and its vacancy or extra atom travel together, within about half the cell's width, so routes on which they part are left out. Of the host's atoms only Al was sent from site to site, so forms and routes with antisites weren't sought, though any that turned up count. They could raise or lower the barrier. Each migration barrier counts from the lowest state in its own cell, so where the boundary binds the mover it can have a higher one than the crystal and still carry more.", "known_errors": "In random cases without a gap, a second search, twice as hard and on another potential, changed the easiest direction's value by 0.03 eV on average (2% of the mean value), and by over 0.1 eV in 4 of 32, and the other direction's by 0.02 eV on average (1% of the mean value), and by over 0.1 eV in 3 of 32. In tests, mostly of metals' grain boundaries, a new search in a cell of about twice the area changed the easiest direction's value by 0.15 eV on average (8% of the mean value), and by over 0.1 eV in 7 of 12, and the other direction's by 0.13 eV on average (6% of the mean value), and by over 0.1 eV in 3 of 11. One ordered boundary or interface at 0 K isn't a real one, which is more disordered and has many routes. Perfect IrAl is barely stable against vacancies, and in r²SCAN slightly unstable. ", "lab_check": "Too few measurements could be compared to pass or fail our migration barriers in conducting compounds. The mean error of r²SCAN was 1.56 eV for 3 loosely measured activation energies of guests in films of TiN (205% of their size, with all of ours too high). Such measurements disagree widely, and a film may have open gaps between its grains.", "clean_boundary": {"method": "r²SCAN", "crystal": "CsCl type", "sigma": 5, "disorientation_deg": 36.87, "energy_J_m2": 1.369, "excess_volume_A": 0.5, "work_of_separation_J_m2": 3.67, "roomiest_hole_radius_A": 2.25, "roomiest_hole_radius_in_the_bulk_A": 1.67, "repeat_in_coincidence_cells": 1, "found_by": "A search of 1,011 trials on interatomic potentials, ranked by the learned PET-MAD, varied the grains' slide, the boundary's number of atoms and its repeat, at the crystal's composition. r²SCAN relaxed the lowest candidates, and this is the lowest of those that ended soundly, or the simplest that ties with it."}, "in_the_perfect_crystal": [{"defect": "Cu in place of Al, with one Al vacancy", "searched": {"PET-MAD": {"starts": 20, "forms": 5, "paths": 5}, "r²SCAN": {"forms": 5, "paths": 2}}, "forms": [{"form": "A", "Cu": {"neighbours_A": {"Ir": [2.62, 2.62, 2.62, 2.62, 2.62, 2.62, 2.62, 2.62], "Al": [2.95, 2.95, 2.95, 2.96, 2.97, 2.97]}, "next_atom_beyond_those_A": 4.23, "Voronoi_volume_A3": 13.6, "from_the_nearest_Al_site_A": 0.0, "Bader_charge_e": 0.28}, "emptiest_Al_site_before_it_was_emptied": {"neighbours_A": {"Ir": [2.59, 2.59, 2.59, 2.59, 2.59, 2.59, 2.59, 2.59], "Al": [2.99, 2.99, 2.99, 2.99, 2.99, 2.99]}, "next_atom_beyond_those_A": 4.23, "Voronoi_volume_A3": 13.4}, "nearest_atom_to_that_site_now_A": 2.59, "Cu_to_that_A": 6.69, "over_the_lowest_form_eV": {"r²SCAN": 0.0}}, {"form": "B", "Cu": {"neighbours_A": {"Ir": [2.61, 2.61, 2.62, 2.62, 2.62, 2.62, 2.63, 2.63], "Al": [2.93, 2.93, 2.95, 2.95, 2.96, 2.96]}, "next_atom_beyond_those_A": 4.21, "Voronoi_volume_A3": 13.6, "from_the_nearest_Al_site_A": 0.01, "Bader_charge_e": 0.28}, "emptiest_Al_site_before_it_was_emptied": {"neighbours_A": {"Ir": [2.59, 2.59, 2.59, 2.59, 2.59, 2.59, 2.59, 2.59], "Al": [2.99, 2.99, 2.99, 2.99, 2.99, 2.99]}, "next_atom_beyond_those_A": 4.23, "Voronoi_volume_A3": 13.4}, "nearest_atom_to_that_site_now_A": 2.58, "Cu_to_that_A": 4.22, "over_the_lowest_form_eV": {"r²SCAN": 0.07}}, {"form": "C", "Cu": {"neighbours_A": {"Ir": [2.61, 2.61, 2.61, 2.61, 2.61, 2.61, 2.61, 2.61], "Al": [2.95, 2.95, 2.95, 2.95, 3.02, 3.02]}, "next_atom_beyond_those_A": 4.22, "Voronoi_volume_A3": 13.5, "from_the_nearest_Al_site_A": 0.0, "Bader_charge_e": 0.29}, "emptiest_Al_site_before_it_was_emptied": {"neighbours_A": {"Ir": [2.59, 2.59, 2.59, 2.59, 2.59, 2.59, 2.59, 2.59], "Al": [2.99, 2.99, 2.99, 2.99, 2.99, 2.99]}, "next_atom_beyond_those_A": 4.23, "Voronoi_volume_A3": 13.4}, "nearest_atom_to_that_site_now_A": 2.59, "Cu_to_that_A": 5.99, "over_the_lowest_form_eV": {"r²SCAN": 0.09}}, {"form": "D", "Cu": {"neighbours_A": {"Ir": [2.59, 2.59, 2.59, 2.59, 2.64, 2.64, 2.64, 2.64], "Al": [2.94, 2.94, 2.94, 2.94, 3.0]}, "next_atom_beyond_those_A": 4.15, "Voronoi_volume_A3": 13.8, "from_the_nearest_Al_site_A": 0.04, "Bader_charge_e": 0.27}, "emptiest_Al_site_before_it_was_emptied": {"neighbours_A": {"Ir": [2.59, 2.59, 2.59, 2.59, 2.59, 2.59, 2.59, 2.59], "Al": [2.99, 2.99, 2.99, 2.99, 2.99, 2.99]}, "next_atom_beyond_those_A": 4.23, "Voronoi_volume_A3": 13.4}, "nearest_atom_to_that_site_now_A": 2.59, "Cu_to_that_A": 2.96, "over_the_lowest_form_eV": {"r²SCAN": 0.3}}], "main_hops": [{"hop": 1, "between_forms": ["D", "D"], "atoms_that_move_A": [["Cu", 2.92]], "Cu_at_the_top": {"neighbours_A": {"Ir": [2.33, 2.33, 2.33, 2.33]}, "next_atom_beyond_those_A": 3.28, "Voronoi_volume_A3": 17.4, "Bader_charge_e": 0.21}, "top_over_its_two_ends_eV": {"r²SCAN": [2.12, 2.12]}, "top_over_the_lowest_form_eV": {"r²SCAN": 2.42}}, {"hop": 2, "between_forms": ["B", "D"], "atoms_that_move_A": [["Al", 2.86]], "Al_at_the_top": {"neighbours_A": {"Ir": [2.3, 2.3, 2.32, 2.32]}, "next_atom_beyond_those_A": 3.22, "Voronoi_volume_A3": 17.3, "Bader_charge_e": 2.18}, "top_over_its_two_ends_eV": {"r²SCAN": [2.54, 2.32]}, "top_over_the_lowest_form_eV": {"r²SCAN": 2.61}}], "lowest_route_in_any_direction": {"hops_in_a_repeat": 5, "repeat_A": 2.99, "highest_hop": 2, "migration_barrier_eV": {"r²SCAN": 2.61, "PBEsol": 2.55, "RPBE": 2.3}}}], "at_the_boundary": [{"defect": "Cu in place of Al, with one Al vacancy", "searched": {"PET-MAD": {"starts": 91, "forms": 87, "paths": 160}, "r²SCAN": {"forms": 20, "paths": 12, "further_tops_looked_at": 3}}, "forms": [{"form": "A", "Cu": {"height_A": 1.15, "neighbours_A": {"Al": [2.34, 2.9, 2.92, 2.93, 2.96, 3.06], "Ir": [2.59, 2.6, 2.61, 2.62, 2.67, 2.68]}, "next_atom_beyond_those_A": 3.92, "Voronoi_volume_A3": 14.3, "from_the_nearest_Al_site_A": 0.15}, "emptiest_Al_site_before_it_was_emptied": {"height_A": 1.3, "neighbours_A": {"Ir": [2.52, 2.52, 2.55, 2.55, 2.64, 2.64], "Al": [2.6, 2.88, 2.92, 2.99, 2.99, 3.11]}, "next_atom_beyond_those_A": 3.96, "Voronoi_volume_A3": 14.5}, "nearest_atom_to_that_site_now_A": 2.25, "Cu_to_that_A": 3.86, "over_the_lowest_form_eV": {"r²SCAN": 0.0}}, {"form": "B", "Cu": {"height_A": 1.18, "neighbours_A": {"Al": [2.33, 2.87, 2.9, 3.04, 3.09], "Ir": [2.55, 2.59, 2.62, 2.64, 2.71, 2.72]}, "next_atom_beyond_those_A": 3.57, "Voronoi_volume_A3": 15.0, "from_the_nearest_Al_site_A": 0.14}, "emptiest_Al_site_before_it_was_emptied": {"height_A": 1.3, "neighbours_A": {"Ir": [2.52, 2.52, 2.55, 2.55, 2.64, 2.64], "Al": [2.6, 2.88, 2.92, 2.99, 2.99, 3.11]}, "next_atom_beyond_those_A": 3.96, "Voronoi_volume_A3": 14.5}, "nearest_atom_to_that_site_now_A": 2.2, "Cu_to_that_A": 2.93, "over_the_lowest_form_eV": {"r²SCAN": 0.18}}, {"form": "C", "Cu": {"height_A": 0.81, "neighbours_A": {"Ir": [2.63, 2.63, 2.66, 2.67, 2.87, 2.88], "Al": [2.84, 2.97, 2.97, 3.09, 3.23]}, "next_atom_beyond_those_A": 3.59, "Voronoi_volume_A3": 18.4, "from_the_nearest_Al_site_A": 0.5}, "emptiest_Al_site_before_it_was_emptied": {"height_A": 1.3, "neighbours_A": {"Ir": [2.52, 2.52, 2.55, 2.55, 2.64, 2.64], "Al": [2.6, 2.88, 2.92, 2.99, 2.99, 3.11]}, "next_atom_beyond_those_A": 3.96, "Voronoi_volume_A3": 14.5}, "nearest_atom_to_that_site_now_A": 2.11, "Cu_to_that_A": 2.11, "over_the_lowest_form_eV": {"r²SCAN": 0.64}}, {"form": "D", "Cu": {"height_A": 0.66, "neighbours_A": {"Ir": [2.37, 2.51, 2.64, 2.94], "Al": [2.39, 2.39, 2.99, 2.99]}, "next_atom_beyond_those_A": 3.59, "Voronoi_volume_A3": 16.9, "from_the_nearest_Al_site_A": 1.66, "Bader_charge_e": -0.25}, "emptiest_Al_site_before_it_was_emptied": {"height_A": 1.3, "neighbours_A": {"Ir": [2.52, 2.52, 2.55, 2.55, 2.64, 2.64], "Al": [2.6, 2.88, 2.92, 2.99, 2.99, 3.11]}, "next_atom_beyond_those_A": 3.96, "Voronoi_volume_A3": 14.5}, "nearest_atom_to_that_site_now_A": 1.66, "Cu_to_that_A": 1.66, "over_the_lowest_form_eV": {"r²SCAN": 0.65}}, {"form": "E", "Cu": {"height_A": 1.93, "neighbours_A": {"Ir": [2.54, 2.54, 2.65, 2.65, 2.72, 2.72, 2.75, 2.75], "Al": [2.82, 2.9, 2.9, 3.17]}, "next_atom_beyond_those_A": 3.86, "Voronoi_volume_A3": 14.8, "from_the_nearest_Al_site_A": 0.05, "Bader_charge_e": 0.26}, "emptiest_Al_site_before_it_was_emptied": {"height_A": 3.09, "neighbours_A": {"Ir": [2.49, 2.49, 2.6, 2.6, 2.61, 2.61, 2.63, 2.63]}, "next_atom_beyond_those_A": 2.96, "Voronoi_volume_A3": 13.4}, "nearest_atom_to_that_site_now_A": 2.32, "Cu_to_that_A": 3.07, "over_the_lowest_form_eV": {"r²SCAN": 1.91}}, {"form": "F", "Cu": {"height_A": 3.17, "neighbours_A": {"Ir": [2.48, 2.49, 2.57, 2.57, 2.6, 2.61, 2.65, 2.65], "Al": [2.87, 2.9, 2.96, 2.96]}, "next_atom_beyond_those_A": 3.31, "Voronoi_volume_A3": 13.4, "from_the_nearest_Al_site_A": 0.09, "Bader_charge_e": 0.28}, "emptiest_Al_site_before_it_was_emptied": {"height_A": 1.96, "neighbours_A": {"Ir": [2.53, 2.53, 2.66, 2.66, 2.7, 2.7, 2.72, 2.72], "Al": [2.92, 2.99, 2.99, 3.02, 3.18]}, "next_atom_beyond_those_A": 3.91, "Voronoi_volume_A3": 14.6}, "nearest_atom_to_that_site_now_A": 2.5, "Cu_to_that_A": 3.08, "over_the_lowest_form_eV": {"r²SCAN": 2.22}}], "main_hops": [{"hop": 1, "between_forms": ["B", "D"], "atoms_that_move_A": [["Cu", 1.55]], "Cu_at_the_top": {"height_A": 0.83, "neighbours_A": {"Al": [2.31, 2.67, 2.9], "Ir": [2.39, 2.52, 2.56]}, "next_atom_beyond_those_A": 3.22, "Voronoi_volume_A3": 16.8, "Bader_charge_e": -0.15}, "top_over_its_two_ends_eV": {"r²SCAN": [0.56, 0.09]}, "top_over_the_lowest_form_eV": {"r²SCAN": 0.73}}, {"hop": 2, "between_forms": ["A", "C"], "atoms_that_move_A": [["Al", 2.84]], "Al_at_the_top": {"height_A": 0.96, "neighbours_A": {"Ir": [2.33, 2.43, 2.45], "Al": [2.53], "Cu": [2.71]}, "next_atom_beyond_those_A": 3.04, "Voronoi_volume_A3": 16.9, "Bader_charge_e": 1.99}, "top_over_its_two_ends_eV": {"r²SCAN": [1.39, 0.75]}, "top_over_the_lowest_form_eV": {"r²SCAN": 1.39}}, {"hop": 3, "between_forms": ["one that isn't listed", "one that isn't listed"], "atoms_that_move_A": [["Al", 3.15]], "Al_at_the_top": {"height_A": 1.62, "neighbours_A": {"Ir": [2.29, 2.29, 2.32, 2.35]}, "next_atom_beyond_those_A": 3.19, "Voronoi_volume_A3": 18.4, "Bader_charge_e": 2.18}, "top_over_the_lowest_form_eV": {"r²SCAN": 4.38}}, {"hop": 4, "between_forms": ["E", "one that isn't listed"], "atoms_that_move_A": [["Al", 2.9]], "Al_at_the_top": {"height_A": 3.03, "neighbours_A": {"Ir": [2.29, 2.29, 2.36, 2.48]}, "next_atom_beyond_those_A": 2.94, "Voronoi_volume_A3": 17.2, "Bader_charge_e": 2.2}, "top_over_the_lowest_form_eV": {"r²SCAN": 4.44}}, {"hop": 5, "between_forms": ["E", "F"], "atoms_that_move_A": [["Cu", 3.14]], "Cu_at_the_top": {"height_A": 2.39, "neighbours_A": {"Ir": [2.31, 2.31, 2.42, 2.42]}, "next_atom_beyond_those_A": 3.28, "Voronoi_volume_A3": 18.8, "Bader_charge_e": 0.27}, "top_over_its_two_ends_eV": {"r²SCAN": [2.58, 2.27]}, "top_over_the_lowest_form_eV": {"r²SCAN": 4.49}}], "lowest_route_along_[001]": {"hops_in_a_repeat": 6, "repeat_A": {"[001]": 2.99, "[1-30]": 0.0}, "highest_hop": 2, "migration_barrier_eV": {"r²SCAN": 1.39, "PBEsol": 1.37, "RPBE": 1.19}}, "lowest_route_along_[1-30]": {"hops_in_a_repeat": 19, "repeat_A": {"[001]": 2.99, "[1-30]": 9.47}, "highest_hop": 5, "migration_barrier_eV": {"r²SCAN": 4.49, "PBEsol": 4.58, "RPBE": 4.07}}}], "result": {"in the perfect crystal": {"migration_barrier_eV": {"r²SCAN": 2.61, "PBEsol": 2.55, "RPBE": 2.3}}, "along [001]": {"migration_barrier_eV": {"r²SCAN": 1.39, "PBEsol": 1.37, "RPBE": 1.19}}, "along [1-30]": {"migration_barrier_eV": {"r²SCAN": 4.49, "PBEsol": 4.58, "RPBE": 4.07}}, "easiest_direction_less_the_perfect_crystal_eV": {"r²SCAN": -1.23, "PBEsol": -1.18, "RPBE": -1.11}, "with_the_segregation_energy_counted": {"about": "That difference plus the segregation energy is the change in the activation energy of the flux that this defect carries, while it's dilute and in equilibrium with the perfect crystal. A strongly bound one soon fills its sites, and then gains less. Another defect may carry more."}, "log10_rates": {"about": "The common logarithm of (kT/h) exp(−E/kT), per second, with that migration barrier as E. The prefactor is assumed, and entropies and correlation are left out, so it may be off by a few powers of ten. It's for a defect that is already there.", "at_100_C": {"easiest direction": {"r²SCAN": -5.9, "PBEsol": -5.6, "RPBE": -3.2, "spread": 2.7}, "perfect crystal": {"r²SCAN": -22.4, "PBEsol": -21.5, "RPBE": -18.2, "spread": 4.2}}, "at_400_C": {"easiest direction": {"r²SCAN": 2.7, "PBEsol": 2.9, "RPBE": 4.2, "spread": 1.5}, "perfect crystal": {"r²SCAN": -6.4, "PBEsol": -5.9, "RPBE": -4.1, "spread": 2.3}}}}, "structures": {"of": "Cu in place of Al, with one Al vacancy, at the boundary, relaxed in r²SCAN", "cell_A": [[8.9808, 0.0, 0.0], [0.0, 9.4666, 0.0], [0.0, 0.0, 25.6128]], "boundary_at_z_A": 12.81, "symbols": "Ir Ir Ir Ir Ir Ir Ir Ir Ir Al Al Al Al Al Al Al Al Al Al Al Al Al Al Al Ir Ir Ir Ir Ir Ir Ir Ir Ir Ir Ir Ir Ir Ir Ir Ir Ir Ir Ir Ir Ir Ir Ir Ir Ir Ir Ir Ir Ir Ir Ir Ir Ir Ir Ir Ir Ir Ir Ir Ir Ir Ir Ir Ir Ir Ir Ir Ir Ir Ir Ir Ir Ir Ir Ir Ir Ir Ir Ir Ir Ir Ir Ir Ir Ir Ir Ir Ir Ir Al Al Al Al Al Al Al Al Al Al Al Al Al Al Al Al Al Al Al Al Al Al Al Al Al Al Al Al Al Al Al Al Al Al Al Al Al Al Al Al Al Al Al Al Al Al Al Al Al Al Al Al Al Al Al Al Al Al Al Al Al Cu", "lowest_form_A": [[0.0, 9.08, 0.0], [0.0, 6.04, 1.29], [0.0, 6.04, 24.32], [2.99, 9.08, 0.0], [2.99, 6.04, 1.29], [2.99, 6.04, 24.32], [5.99, 9.08, 0.0], [5.99, 6.04, 1.29], [5.99, 6.04, 24.32], [1.5, 4.19, 0.0], [1.5, 1.36, 1.3], [1.5, 7.98, 1.96], [1.5, 7.98, 23.66], [1.5, 1.36, 24.31], [4.49, 4.19, 0.0], [4.49, 1.36, 1.3], [4.49, 7.98, 1.96], [4.49, 7.98, 23.66], [4.49, 1.36, 24.31], [7.48, 4.19, 0.0], [7.48, 1.36, 1.3], [7.48, 7.98, 1.96], [7.48, 7.98, 23.66], [7.48, 1.36, 24.31], [-0.0, 3.26, 2.1], [0.0, 0.4, 3.09], [0.0, 7.1, 4.06], [0.0, 4.25, 5.01], [0.0, 1.42, 5.93], [0.01, 8.07, 6.93], [0.0, 5.24, 7.84], [0.0, 2.39, 8.78], [0.01, 9.08, 9.74], [-0.0, 6.19, 10.75], [0.0, 3.41, 11.53], [-0.01, 0.5, 12.84], [-0.0, 3.41, 14.09], [-0.0, 6.21, 14.85], [0.01, 9.04, 15.83], [0.0, 2.37, 16.83], [0.0, 5.23, 17.77], [0.0, 8.06, 18.67], [0.0, 1.4, 19.68], [-0.0, 4.24, 20.6], [-0.0, 7.09, 21.55], [-0.0, 0.39, 22.52], [0.0, 3.26, 23.51], [2.99, 3.27, 2.1], [2.99, 0.4, 3.09], [2.99, 7.1, 4.06], [3.0, 4.25, 5.01], [3.0, 1.42, 5.92], [3.0, 8.06, 6.93], [3.0, 5.25, 7.84], [3.0, 2.4, 8.77], [3.02, 9.07, 9.77], [3.03, 6.21, 10.79], [2.99, 3.4, 11.52], [2.97, 0.6, 12.79], [3.0, 3.37, 14.09], [2.98, 6.16, 14.86], [3.0, 9.04, 15.84], [3.0, 2.38, 16.84], [3.0, 5.23, 17.79], [3.0, 8.05, 18.68], [2.99, 1.41, 19.69], [2.99, 4.24, 20.6], [2.99, 7.09, 21.55], [2.99, 0.39, 22.52], [2.99, 3.26, 23.51], [5.99, 3.26, 2.1], [5.99, 0.4, 3.1], [5.99, 7.1, 4.07], [5.99, 4.25, 5.01], [5.99, 1.42, 5.93], [5.99, 8.07, 6.94], [5.99, 5.24, 7.84], [5.99, 2.39, 8.78], [5.97, 9.06, 9.8], [5.98, 6.24, 10.8], [5.99, 3.42, 11.52], [6.01, 0.51, 12.76], [5.98, 3.38, 14.08], [6.0, 6.16, 14.86], [5.96, 9.05, 15.85], [5.98, 2.38, 16.84], [5.98, 5.23, 17.78], [5.98, 8.05, 18.68], [5.99, 1.4, 19.68], [5.99, 4.24, 20.6], [5.99, 7.09, 21.55], [5.99, 0.39, 22.52], [5.99, 3.26, 23.51], [1.5, 5.19, 3.1], [1.5, 2.36, 4.02], [1.5, 8.96, 5.01], [1.5, 6.18, 5.95], [1.5, 3.32, 6.92], [1.52, 0.51, 7.87], [1.51, 7.14, 8.91], [1.51, 4.31, 9.76], [1.49, 1.45, 10.86], [1.51, 5.29, 12.81], [1.57, 8.12, 13.99], [1.5, 1.47, 14.78], [1.51, 4.31, 15.85], [1.51, 7.11, 16.74], [1.52, 0.49, 17.72], [1.5, 3.31, 18.69], [1.5, 6.16, 19.67], [1.5, 8.96, 20.59], [1.49, 2.36, 21.59], [1.5, 5.18, 22.51], [4.49, 5.19, 3.1], [4.49, 2.36, 4.02], [4.49, 8.96, 5.01], [4.49, 6.17, 5.94], [4.49, 3.32, 6.92], [4.49, 0.51, 7.88], [4.49, 7.13, 8.89], [4.49, 4.33, 9.76], [4.49, 1.48, 10.85], [4.43, 8.14, 11.86], [4.48, 5.26, 12.84], [4.49, 1.4, 14.72], [4.49, 4.29, 15.86], [4.49, 7.12, 16.68], [4.48, 0.5, 17.74], [4.49, 3.31, 18.7], [4.49, 6.16, 19.67], [4.49, 8.96, 20.6], [4.49, 2.36, 21.6], [4.49, 5.18, 22.51], [7.48, 5.19, 3.1], [7.48, 2.36, 4.02], [7.49, 8.96, 5.02], [7.49, 6.18, 5.94], [7.49, 3.32, 6.92], [7.48, 0.51, 7.88], [7.48, 7.12, 8.87], [7.49, 4.32, 9.76], [7.49, 1.49, 10.85], [7.54, 8.15, 11.53], [7.48, 5.26, 12.82], [7.41, 8.13, 14.09], [7.47, 1.46, 14.77], [7.47, 4.31, 15.85], [7.47, 7.11, 16.75], [7.47, 0.49, 17.72], [7.48, 3.31, 18.69], [7.48, 6.16, 19.67], [7.48, 8.96, 20.59], [7.49, 2.36, 21.59], [7.48, 5.18, 22.51], [1.51, 8.12, 11.66]], "top_of_the_easiest_route_A": [[0.0, 9.08, 0.0], [0.0, 6.04, 1.29], [0.0, 6.04, 24.32], [2.99, 9.08, 0.0], [2.99, 6.04, 1.29], [2.99, 6.04, 24.32], [5.99, 9.08, 0.0], [5.99, 6.04, 1.29], [5.99, 6.04, 24.32], [1.5, 4.19, 0.0], [1.5, 1.36, 1.3], [1.5, 7.98, 1.96], [1.5, 7.98, 23.66], [1.5, 1.36, 24.31], [4.49, 4.19, 0.0], [4.49, 1.36, 1.3], [4.49, 7.98, 1.96], [4.49, 7.98, 23.66], [4.49, 1.36, 24.31], [7.48, 4.19, 0.0], [7.48, 1.36, 1.3], [7.48, 7.98, 1.96], [7.48, 7.98, 23.66], [7.48, 1.36, 24.31], [0.01, 3.27, 2.1], [0.01, 0.4, 3.09], [0.01, 7.11, 4.06], [0.02, 4.27, 5.01], [0.02, 1.44, 5.92], [0.03, 8.08, 6.92], [0.03, 5.27, 7.84], [0.04, 2.43, 8.77], [0.06, 9.1, 9.74], [0.06, 6.23, 10.78], [0.03, 3.44, 11.52], [-0.01, 0.59, 12.78], [-0.03, 3.36, 14.09], [-0.06, 6.14, 14.87], [-0.01, 9.02, 15.85], [-0.04, 2.35, 16.85], [-0.03, 5.21, 17.8], [-0.02, 8.03, 18.69], [-0.02, 1.39, 19.69], [-0.02, 4.23, 20.61], [-0.02, 7.08, 21.56], [-0.01, 0.38, 22.52], [-0.01, 3.26, 23.51], [3.0, 3.27, 2.1], [3.0, 0.4, 3.09], [3.01, 7.11, 4.06], [3.01, 4.27, 5.01], [3.02, 1.44, 5.92], [3.02, 8.08, 6.93], [3.02, 5.27, 7.84], [3.02, 2.43, 8.77], [3.02, 9.1, 9.76], [3.06, 6.29, 10.82], [3.02, 3.45, 11.53], [3.01, 0.65, 12.73], [2.97, 3.33, 14.1], [2.94, 6.03, 14.98], [2.95, 9.03, 15.9], [2.96, 2.34, 16.85], [2.96, 5.2, 17.81], [2.97, 8.03, 18.7], [2.97, 1.39, 19.7], [2.98, 4.23, 20.62], [2.98, 7.08, 21.56], [2.99, 0.38, 22.52], [2.99, 3.26, 23.51], [5.99, 3.27, 2.1], [6.0, 0.4, 3.09], [6.0, 7.11, 4.06], [6.0, 4.27, 5.01], [6.01, 1.44, 5.93], [6.01, 8.09, 6.93], [6.01, 5.26, 7.84], [6.02, 2.42, 8.77], [6.04, 9.11, 9.73], [6.05, 6.25, 10.75], [6.02, 3.46, 11.52], [6.02, 0.5, 12.76], [5.96, 3.37, 14.08], [5.94, 6.17, 14.85], [5.93, 9.02, 15.82], [5.96, 2.35, 16.84], [5.96, 5.21, 17.79], [5.96, 8.03, 18.68], [5.97, 1.38, 19.68], [5.97, 4.23, 20.61], [5.97, 7.08, 21.55], [5.98, 0.38, 22.52], [5.98, 3.26, 23.51], [1.5, 5.19, 3.1], [1.51, 2.38, 4.01], [1.52, 8.98, 5.0], [1.52, 6.19, 5.94], [1.52, 3.34, 6.91], [1.53, 0.54, 7.85], [1.54, 7.16, 8.91], [1.54, 4.36, 9.76], [1.51, 1.49, 10.83], [1.5, 5.32, 12.85], [3.44, 7.96, 13.76], [1.47, 1.38, 14.75], [1.43, 4.22, 15.88], [1.45, 7.1, 16.72], [1.46, 0.48, 17.76], [1.47, 3.29, 18.7], [1.48, 6.14, 19.68], [1.48, 8.94, 20.6], [1.48, 2.34, 21.6], [1.49, 5.17, 22.52], [4.5, 5.19, 3.1], [4.5, 2.38, 4.01], [4.51, 8.98, 5.01], [4.51, 6.19, 5.94], [4.51, 3.34, 6.92], [4.5, 0.54, 7.87], [4.51, 7.15, 8.87], [4.51, 4.37, 9.76], [4.52, 1.53, 10.82], [4.61, 8.22, 11.53], [4.48, 5.25, 12.85], [4.48, 1.4, 14.75], [4.48, 4.24, 15.88], [4.46, 7.1, 16.73], [4.47, 0.47, 17.74], [4.46, 3.29, 18.7], [4.47, 6.14, 19.68], [4.47, 8.94, 20.6], [4.48, 2.34, 21.6], [4.48, 5.17, 22.52], [7.49, 5.19, 3.1], [7.5, 2.38, 4.01], [7.5, 8.98, 5.01], [7.5, 6.19, 5.94], [7.51, 3.34, 6.91], [7.54, 0.54, 7.86], [7.54, 7.14, 8.86], [7.53, 4.35, 9.75], [7.52, 1.52, 10.85], [7.58, 8.19, 11.53], [7.5, 5.27, 12.83], [7.47, 8.11, 14.09], [7.47, 1.43, 14.78], [7.45, 4.31, 15.84], [7.45, 7.09, 16.74], [7.45, 0.45, 17.7], [7.46, 3.29, 18.7], [7.46, 6.14, 19.68], [7.47, 8.94, 20.6], [7.47, 2.35, 21.6], [7.48, 5.17, 22.52], [1.49, 8.12, 11.9]]}, "run_times": ["search for forms and paths on the learned potential PET-MAD (155 atoms): 2,434 s on 16 vCPUs (AMD EPYC).", "force constants on the learned potential PET-MAD, from which DFT's optimiser starts, 9 runs (155 atoms): 32 to 176 s each on 8 vCPUs (AMD EPYC, Intel Xeon).", "r²SCAN relaxations of forms, paths and saddles in the DFT code, 11 runs (155 atoms): 12 to 120 s each on one H100.", "search for forms and paths on the learned potential PET-MAD, 11 runs (127 to 155 atoms): 3 to 271 s each on 8 vCPUs (AMD EPYC, Intel Xeon).", "r²SCAN single point, with a search for lower electronic states, in the DFT code, 20 runs (127 to 432 atoms): 40 to 118 s each on one H100.", "PBEsol stresses of the perfect crystal, for its lattice, in the DFT code (2 atoms): 8 s on 16 vCPUs (AMD EPYC).", "PBEsol single point, with a search for lower electronic states, in the DFT code, 8 runs (127 to 156 atoms): 21 to 28 s each on one H100.", "RPBE stresses of the perfect crystal, for its lattice, in the DFT code (2 atoms): 8 s on 16 vCPUs (AMD EPYC).", "RPBE single point, with a search for lower electronic states, in the DFT code, 8 runs (127 to 156 atoms): 20 to 42 s each on one H100.", "r²SCAN single point, with a search for lower electronic states, in the DFT code, 2 runs (128 to 156 atoms): 322 to 903 s each on 16 vCPUs (AMD EPYC).", "r²SCAN relaxations of forms, paths and saddles in the DFT code, 6 runs (127 atoms): 268 to 719 s each on 8 vCPUs (AMD EPYC 9755, Intel Xeon 6975P-C).", "r²SCAN relaxation (127 atoms): 92 s on 8 vCPUs (AMD EPYC).", "r²SCAN relaxation (431 atoms): 28 s on one H100."]}